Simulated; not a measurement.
{"formula": "WSe4At", "space_group": "P-1", "property": "electric field gradients and quadrupole couplings", "method": {"name": "r²SCAN+rVV10", "program": "dft", "known_error": "In our tests on 74 crystals, 83 quadrupole couplings of various elements lay typically 10% from the measured ones, and within 25% four times in five, though small ones can be far off."}, "notes": ["The gradients are for atoms at rest. Vzz is the tensor's principal value of largest size. A site's number counts its element's sites in the structure's order.", "Spin–orbit coupling is left out, which can move the gradients at and beside W and At. In our tests it moved some heavy elements' by next to nothing, and Bi's in Bi₂Se₃ by over half.", "We haven't compared a gradient at W and At with measurement, so the known error doesn't cover it.", "The remaining notes are on the crystal's structure and ground state.", "Nearly all the compounds of At from which the hull is built are copies of like elements' compounds, so a missing competing phase is likelier than usual.", "Spin–orbit coupling, left out unless a result names it, is strong in At. In our r²SCAN tests it raised four astatides' formation energies by 0.2 eV per At atom, lowered KAtF₄'s by as much, and narrowed the astatides' gaps by up to 0.9 eV.", "The gap in r²SCAN+rVV10 is typically 20 to 30% too narrow, by our tests.", "With spin–orbit coupling a gap in r²SCAN+rVV10 is usually too narrow, so it needn't be nearer the real one than the gap without."], "caution": "Some of these results are doubtful; see the notes after them.", "structure": {"cell": {"a": 6.37, "b": 7.367, "c": 8.764, "alpha": 116.89, "beta": 102.39, "gamma": 100.58}, "sites": [["W", "2i", 0.2207, 0.0005, 0.4995], ["Se", "2i", -0.004, 0.8074, 0.6209], ["Se", "2i", 0.1337, 0.3262, 0.7202], ["Se", "2i", 0.4131, 0.9397, 0.2448], ["Se", "2i", 0.4355, 0.7232, 0.4836], ["At", "2i", 0.2334, 0.3202, 0.0627]], "relaxed_in": "r²SCAN+rVV10", "starting_structure": "a guess, made by putting other elements into another crystal's structure, with its cell estimated from like compounds, by learned potentials and a fit to DFT's volumes"}, "values": {"sites": {"W": {"Vzz_1e21_V_per_m2": -9.74, "asymmetry": 0.9}, "Se1": {"Vzz_1e21_V_per_m2": 18.5, "asymmetry": 0.09}, "Se2": {"Vzz_1e21_V_per_m2": 41.6, "asymmetry": 0.01}, "Se3": {"Vzz_1e21_V_per_m2": 27.9, "asymmetry": 0.32}, "Se4": {"Vzz_1e21_V_per_m2": 39.8, "asymmetry": 0.03}, "At": {"Vzz_1e21_V_per_m2": 110, "asymmetry": 0.48, "Vzz_axis": "towards a neighbouring Se"}}}, "ground_state": {"method": "r²SCAN+rVV10", "program": "dft", "energy_above_hull_meV_per_atom": 33, "magnetic_order": "none"}, "notes_on_the_results": {"notes": ["By Löwdin's projections, At's p orbital along the axis of Vzz holds 1.48 electrons, and the two across it 1.86 each on average. These counts move charge from anions to cations, so they compare only between sites with like neighbours, and to about 0.03 electron. In our tests such counts followed large changes of a gradient, but not always those of about 10%.", "Where the asymmetry is near 1, Vzz's sign and axis say little.", "The remaining notes are on the crystal's structure and ground state.", "The crystal's relaxation moved far from the starting structure."]}, "run_times": {"this_property": ["r²SCAN+rVV10 single point with electric field gradients (12 atoms, 120 k-points): 22 s on 16 vCPUs (Intel Xeon).", "r²SCAN+rVV10 single point (12 atoms, 120 k-points): 25 s on 16 vCPUs (Intel Xeon).", "Together these used 13 vCPU-minutes."]}}